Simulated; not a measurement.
{"property": "nucleation of a metal on a surface: a small cluster, flat against heaped", "metal": "Sb", "atoms": 4, "substrate": "bare monoclinic HfO₂(-111)", "series": ["Sb clusters on bare monoclinic HfO₂(-111), by the number of atoms", "Clusters of 4 atoms on bare monoclinic HfO₂(-111), by the metal", "Clusters of 4 Sb atoms, by the substrate"], "slab": "The slab was cut from the bulk crystal, with 3 trilayers, of which the lowest is held. Its back is bare and relaxed. Its cell has 108 atoms.", "method": "Plane-wave PAW DFT, with a dipole correction, a 2×2 k-mesh and 0.03 eV of Gaussian smearing, from which the energies are extrapolated to none. r²SCAN+rVV10 (cutoff 570 eV) chose the structures. PBEsol (510 eV) and rev-vdW-DF2 (510 eV) relaxed those again wherever they give a value, with no wider search. All are on r²SCAN+rVV10's lattice. HSE06+D3(BJ) (510 eV) gives single points on r²SCAN+rVV10's structures. In the DFT code each final energy had a search for lower electronic states with collinear spins, which doesn't try every magnetic order. There is no spin–orbit, zero-point or thermal term, and no vibrations were calculated. The free atom is in each method's lowest state, which needn't be the real atom's.", "search": "The learned potentials PET-MAD-S v1.6.0 and PET-OMat-S v1.0.0 (with D3) and a third one relaxed 450 random, grown and altered starts, and any that split or came within 4.3 Å of its periodic image was dropped. r²SCAN+rVV10 at 450 eV on a 1×1 k-mesh shifted off Γ began to relax 20 of their low structures, and went on with 8, of which 4 had the full settings. A potential also chose some of the relaxations' steps, but every structure here ends on DFT's own forces (at most 0.06 eV/Å, or 0.08 in the other relaxed methods). In PBEsol the lone adatom is a lower one, at another site or spin than the one that is printed, from a separate search for its diffusion in the same cell. The clusters had no such search, so that is left out of the agreement on the binding's sign.", "definitions": "A cluster is heaped if an atom sits on top of others, or stands over 1.2 Å above one and clearly further from the slab, so an upright one counts. Any other is called flat, and can be tilted, puckered or even three-dimensional. Either may be a saddle. One under which a bond of the slab has parted counts apart, as reacted. Reactions, alloying and defects weren't searched for. But for their difference, the energies are of the lower of flat and heaped, and a positive binding is a gain.", "known_errors": "This method missed our own marks against measurements. In r²SCAN+rVV10, dimers' binding on metals had a median error of 47% (0.09 eV; always guessing the measured median gives 34%), too strong in 6 of 14, with the right sign in 10 of 11 changes over 0.1 eV. Lone atoms' binding, nearly all on metals, had a median error of 26% (0.53 eV; always guessing the measured median gives 15%), too strong in 21 of 26, with the right sign in 48 of 62 changes over 0.1 eV. Whether the flat cluster of six is the lower gave the observed wetting in 50 of 59 pairs, and wrongly said 'wets' in 9 and 'does not wet' in 0, while guessing that metals alone are wetted gets 50. No nitride, silica or passivated face was among these. A search of twice the effort from another seed, on 25 random pairs of this sort, ended over 0.1 eV lower for 8 of 129 structures and as much higher for 1 (by at most 1.2 eV, or 11% of that one's binding against free atoms). It found 6 forms that the first hadn't, and missed 3. With a denser mesh (and a metal one layer thicker) or a wider sheet, the binding per atom of 12 clusters of four against free atoms moved by at most 0.09 eV (2%). Heaped less flat moved by at most 0.11 eV (10% of its mean size), but for one case whose new search missed the lowest heap, by 2.0 eV.", "note": "Its flat form's atoms differ in height by 0.8 Å, so that form isn't a level layer.", "energies_eV": {"heaped less flat, for the whole cluster (positive if flat is lower)": {"r²SCAN+rVV10": -0.39, "PBEsol": -0.54, "rev-vdW-DF2": -0.47, "HSE06+D3(BJ)": -0.25}, "binding per atom, against lone adatoms": {"r²SCAN+rVV10": 1.29, "PBEsol": 1.42, "rev-vdW-DF2": 1.38, "HSE06+D3(BJ)": 1.27}, "binding of the last atom, against a lone adatom": {"r²SCAN+rVV10": 1.54, "PBEsol": 1.92, "rev-vdW-DF2": 1.77}, "binding per atom, against free atoms": {"r²SCAN+rVV10": 2.51, "PBEsol": 2.77, "rev-vdW-DF2": 2.63, "HSE06+D3(BJ)": 2.65}, "binding against two clusters, of 2 and 2 atoms": {"r²SCAN+rVV10": 1.48, "PBEsol": 1.79, "rev-vdW-DF2": 1.52, "HSE06+D3(BJ)": 1.48}}, "agreement_on_the_sign": {"heaped less flat, for the whole cluster (positive if flat is lower)": "all 4 methods agree", "binding per atom, against lone adatoms": "all 3 methods agree"}, "structures_in_r²SCAN+rVV10": {"surface_cell_ang": [[11.87, 0.0], [-4.94, 11.03]], "flat": {"shape": "planar", "raised_atoms": 0, "distances_between_neighbours_ang": [2.73, 2.74, 2.82, 2.84], "each_atom's_nearest_in_the_slab_ang": ["O 3.06, O 3.15, Hf 3.25, Hf 3.29", "Hf 3.17, O 3.31, O 3.42", "O 2.04", "O 3.52"], "heights_over_the_clean_slab's_highest_atom_but_H_ang": [1.56, 2.07, 1.93, 2.39], "largest_move_of_a_slab_atom_but_H_ang": 0.22, "bader_charge_e": 0.15, "atoms'_Hirshfeld_moments_muB": [0.0, 0.0, 0.0, 0.0], "moment_of_the_cell_muB": 0.0, "highest_filled_and_lowest_empty_level_on_the_mesh_from_the_vacuum_eV": [-5.24, -4.02], "binding_within_the_cluster_lifted_off_and_frozen_eV": 7.22, "binding_of_that_frozen_cluster_to_the_slab_eV": 2.44, "distance_to_its_periodic_image_ang": 7.9, "atoms_from_its_middle_ang": ["Sb 1.94 -0.17 -0.43", "Sb -2.00 0.06 0.08", "Sb 0.12 1.95 -0.05", "Sb -0.06 -1.84 0.40"], "nearest_slab_atoms_ang": ["O 0.01 2.78 -1.92", "O 3.03 -1.93 -2.68", "O 2.96 2.01 -2.46", "Hf -2.11 -0.22 -3.08", "Hf 4.13 0.05 -2.83", "Hf 1.05 -1.40 -3.35", "O -2.72 1.98 -2.53"]}, "heaped": {"shape": "three-dimensional", "raised_atoms": 1, "distances_between_neighbours_ang": [2.81, 2.81, 2.83, 2.84, 2.86, 2.91], "each_atom's_nearest_in_the_slab_ang": ["O 3.46", "O 2.95, O 3.33", "O 5.59", "O 3.18, O 3.23"], "heights_over_the_clean_slab's_highest_atom_but_H_ang": [2.57, 1.92, 4.32, 1.89], "largest_move_of_a_slab_atom_but_H_ang": 0.12, "bader_charge_e": 0.11, "atoms'_Hirshfeld_moments_muB": [0.0, 0.0, 0.0, 0.0], "moment_of_the_cell_muB": 0.0, "highest_filled_and_lowest_empty_level_on_the_mesh_from_the_vacuum_eV": [-5.72, -2.7], "binding_within_the_cluster_lifted_off_and_frozen_eV": 9.02, "binding_of_that_frozen_cluster_to_the_slab_eV": 1.03, "distance_to_its_periodic_image_ang": 9.6, "atoms_from_its_middle_ang": ["Sb -1.73 0.02 -0.10", "Sb 0.56 -1.48 -0.76", "Sb 0.53 0.03 1.65", "Sb 0.64 1.43 -0.79"], "nearest_slab_atoms_ang": ["O -0.57 -3.41 -2.68", "O 0.09 3.91 -2.69", "O -0.06 1.46 -3.94", "O -0.84 -0.88 -3.72"]}}, "states_in_HSE06+D3(BJ)": {"flat": {"moment_of_the_cell_muB": 0.0, "highest_filled_and_lowest_empty_level_on_the_mesh_from_the_vacuum_eV": [-5.41, -3.8]}, "heaped": {"moment_of_the_cell_muB": 0.0, "highest_filled_and_lowest_empty_level_on_the_mesh_from_the_vacuum_eV": [-5.94, -2.44]}, "clean slab": {"band_edges_from_the_vacuum_on_a_2x2_mesh_through_Gamma_eV": [-7.52, -1.91]}, "D3's_part_of_heaped_less_flat_which_can_jump_with_coordination_eV": 0.37}, "lone_adatom": {"binding_against_the_free_atom_eV": {"r²SCAN+rVV10": 1.22, "PBEsol": 1.34, "rev-vdW-DF2": 1.24, "HSE06+D3(BJ)": 1.38}, "in_r²SCAN+rVV10": {"each_atom's_nearest_in_the_slab_ang": ["O 2.10"], "heights_over_the_clean_slab's_highest_atom_but_H_ang": [1.32], "largest_move_of_a_slab_atom_but_H_ang": 0.4, "bader_charge_e": 0.13, "atoms'_Hirshfeld_moments_muB": [0.8], "moment_of_the_cell_muB": 1.0, "highest_filled_and_lowest_empty_level_on_the_mesh_from_the_vacuum_eV": [-4.77, -3.57]}}, "free_atom's_unpaired_electrons": {"r²SCAN+rVV10": 3.0, "PBEsol": 3.0, "rev-vdW-DF2": 3.0, "HSE06+D3(BJ)": 3.0}, "clean_slab_in_r²SCAN+rVV10": {"band_edges_from_the_vacuum_on_a_2x2_mesh_through_Gamma_eV": [-6.84, -2.35]}, "other_runs": "Those of the lone adatom, the clean slab and the other references are in this pair's record of two atoms, and each smaller cluster's in its own.", "run_times": ["relaxations with a learned potential, and not DFT, 5 runs (112 atoms): 1 to 26 s each on one shared H100.", "search for a cluster's structures on the learned potential PET-MAD-S v1.6.0 (112 atoms): 561 s on 8 vCPUs (Intel Xeon).", "search for a cluster's structures on the learned potential PET-OMat-S v1.0.0 (112 atoms): 515 s on 8 vCPUs (Intel Xeon).", "r²SCAN+rVV10 points of a first look at a cluster, in the DFT code, 11 runs (112 atoms): 147 to 1,189 s each on 8 vCPUs (AMD EPYC, Intel Xeon).", "r²SCAN+rVV10 points of a first look at a cluster (first steps chosen on PET-MAD-S v1.6.0, corrected to them), in the DFT code, 6 runs (112 atoms): 223 to 702 s each on 8 vCPUs (AMD EPYC, Intel Xeon).", "r²SCAN+rVV10 points of a first look at a cluster (first steps chosen on PET-OMat-S v1.0.0, corrected to them), in the DFT code, 3 runs (112 atoms): 271 to 808 s each on 8 vCPUs (Intel Xeon).", "r²SCAN+rVV10 points that relax a cluster, in the DFT code, 5 runs (112 atoms): 61 to 186 s each on 8 vCPUs (AMD EPYC, Intel Xeon).", "r²SCAN+rVV10 points that relax a cluster (first steps chosen on PET-OMat-S v1.0.0, corrected to them), in the DFT code, 3 runs (112 atoms): 164 to 422 s each on 8 vCPUs (Intel Xeon).", "r²SCAN+rVV10 points that relax a cluster, with the search for lower states, in the DFT code, 3 runs (112 atoms): 654 to 1,165 s each on 16 vCPUs (AMD EPYC, Intel Xeon).", "r²SCAN+rVV10 points that relax a cluster, with the search for lower states (first steps chosen on PET-OMat-S v1.0.0, corrected to them), in the DFT code (112 atoms): 1,002 s on 16 vCPUs (Intel Xeon 6975P-C).", "PBEsol points that relax a cluster, with the search for lower states, in the DFT code (112 atoms): 266 s on 16 vCPUs (Intel Xeon).", "rev-vdW-DF2 points that relax a cluster, with the search for lower states, in the DFT code (112 atoms): 360 s on 16 vCPUs (Intel Xeon).", "HSE06+D3(BJ) single point, with no result as it ran out of memory, 2 runs: 1,686 to 3,599 s each on 32 vCPUs (AMD EPYC, AMD EPYC 9755).", "HSE06+D3(BJ) single point of a cluster on its slab, with the search for lower states, in the DFT code, 2 runs (112 atoms): 7,122 to 7,767 s each on 60 vCPUs (Intel Xeon).", "r²SCAN+rVV10 single points of a cluster lifted off its slab, with the search for lower states, in the DFT code, 2 runs (4 atoms): 100 to 116 s each on 8 vCPUs (AMD EPYC, Intel Xeon).", "PBEsol points that relax a cluster, with the search for lower states (first steps chosen on PET-OMat-S v1.0.0, corrected to them), in the DFT code (112 atoms): 234 s on 16 vCPUs (AMD EPYC).", "rev-vdW-DF2 points that relax a cluster, with the search for lower states (first steps chosen on PET-OMat-S v1.0.0, corrected to them), in the DFT code (112 atoms): 209 s on 16 vCPUs (AMD EPYC)."]}